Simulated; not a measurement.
{"material": "Cmce Ba₅Sb₄(100) on P4₂/mnm SnO₂(110)", "family": "junctions of semiconductors and insulators", "design": {"substrate": "SnO2", "film": "Ba5Sb4", "fit": 1}, "method": "One abrupt interface between two stoichiometric slabs in vacuum, at 0 K, with the film strained to the substrate. Indices are on the axes of each space group's standard setting. Each crystal was relaxed beforehand in r²SCAN+rVV10 in VASP. The learned potential PET-MAD ranked its faces and endings, and with D3 chose the arrangement, and but for magnetic metals and some other magnets set the film's thinning and inner displacements and each slab's far face, which DFT holds as they are. r²SCAN+rVV10 in our DFT code (PAW, 480 eV, dipole correction) relaxed up to 6 Å on each side of the interface, and the same atoms of each slab alone, for up to three pairs of endings. The values are those of the pair with the highest work of separation less the cost of its two cuts, which is the potential's less what the bare slabs gain in DFT. Band edges are those of the unstrained bulk crystals in HSE06, plus any spin–orbit shift from r²SCAN in VASP, lined up by the atoms' potentials in each slab's middle, and followed to the interface along any field there.", "check_against_measurements": {"summary": "The valence offsets were compared with published measurements on 103 pairs, whatever face was measured, and the conduction offsets on 40, many of them derived from measured gaps. They were 0.91 and 0.93 eV off (root mean square). Half of the valence offsets were within 0.38 eV, but 19 missed by over 1 eV, and the worst by 3.9 eV. Sorted afterwards, those with a face that is said to be made neutral by a partly filled plane, or with a warning of a field, did no better than predicting no change, and those with a gap of over 6 eV were about 1.2 eV off. The work and the dipole are unchecked. About a fifth of the library was added after this comparison: most of its magnets, ordered alloys and semimetals, every crystal of over 24 atoms, and those with Pr, Nd or a noble gas.", "properties": {"valence offset": {"bar": "missed, with a mean error in a change of 0.92 eV, against a bar of 0.35 and 1.76 for predicting no change", "least_change_taken_as_resolved": "0.95 eV"}, "conduction offset": {"bar": "missed, with a mean error in a change of 0.70 eV, against a bar of 0.35 and 1.42 for predicting no change", "least_change_taken_as_resolved": "0.95 eV"}}}, "known_limit": "Our DFT code often warns that a k-mesh, which is shifted off Γ, lacks the crystal's symmetry. For 107 bulk crystals with that warning, the HSE06 gaps were within 0.1 eV of VASP's. Its effect on the slabs is untested.", "warnings": ["Nothing tests how far the two crystals would react in time, or whether this interface could be grown. Other faces, endings or oxygen contents can give very different values."], "caution": "Some of these results are doubtful; see the notes after them.", "substrate": {"formula": "SnO2", "space_group": "P4_2/mnm", "lattice_lengths_A": [4.752, 4.752, 3.205], "face": "(110)", "cells_in_the_ending": 1, "outer_planes_before_relaxing": "O, Sn₂O₂ at 1.3 Å, O at 2.6 Å", "on_the_relaxed_bare_face": "each element's outermost atom lies at a depth of 0.0 Å for O and 1.2 Å for Sn", "hse06_gap_eV": 2.85, "r2scan_rvv10_gap_without_spin_orbit_coupling_eV": 1.75, "spin_orbit_coupling_included": true, "bare_ionisation_energy_eV": 9.12, "bare_electron_affinity_eV": 6.27}, "film": {"formula": "Ba5Sb4", "space_group": "Cmce", "lattice_lengths_A": [17.812, 9.064, 9.107], "face": "(100)", "cells_in_the_ending": 1, "outer_planes_before_relaxing": "Sb₂, Ba₄ at 0.9 Å", "on_the_relaxed_bare_face": "each element's outermost atom lies at a depth of 0.0 Å for Sb and 0.8 Å for Ba", "note": "The lattice lengths are the unstrained crystal's, and the bare levels the strained film's.", "hse06_gap_eV": 0.71, "r2scan_rvv10_gap_without_spin_orbit_coupling_eV": 0.46, "spin_orbit_coupling_included": true, "bare_ionisation_energy_eV": 4.53, "bare_electron_affinity_eV": 3.82}, "fit": "1 cell of Ba₅Sb₄(100) on 4 of SnO₂(110), with [001] along [1-12], in 86.1 Å² and 198 atoms; the film is strained by +4.6% and −0.2% in the plane and −1.0% along its normal", "values": {"valence_offset_eV": 2.89, "conduction_offset_eV": 0.75, "work_of_separation_J_per_m2": 1.9, "shortest_distance_across_A": 2.39, "interface_dipole_eV": -1.7, "alignment": "a broken gap (type III), with the lower conduction edge in SnO₂ and the higher valence edge in Ba₅Sb₄"}, "standard_errors": {"valence_offset_eV": 0.2, "conduction_offset_eV": 0.2, "interface_dipole_eV": 0.2}, "definitions": {"valence_offset_eV": "The film's valence edge less the substrate's.", "conduction_offset_eV": "The film's conduction edge less the substrate's.", "work_of_separation_J_per_m2": "The energy to part the interface into two relaxed slabs, with the film still strained.", "shortest_distance_across_A": "The shortest distance between an atom of the substrate and one of the film.", "interface_dipole_eV": "How far joining raises the film's levels against the substrate's, from where a common vacuum level puts them.", "standard_errors": "Rough allowances for tied endings, a field in a slab, charge in r²SCAN's bands or a semimetal's gap on the k-mesh. They aren't statistical, and leave out the method's own error."}, "search": ["the learned potential PET-MAD, with D3's dispersion, relaxed 32 placings, and has a work of separation of 1.74 J/m² for this one", "SnO₂ ends, before relaxing and in one cell of its face, in O, Sn₂O₂ at 1.3 Å, O at 2.6 Å", "Ba₅Sb₄ ends, before relaxing and in one cell of its face, in Sb₂, Ba₄ at 0.9 Å"], "other_endings": [], "bonding": "shortest distance across 2.39 Å (Ba–O, the film's atom first); contacts within 1.17 times their covalent radii and 0.7 Å of both atoms' shortest: Ba–O 9.3 per nm² at 2.39–2.90 Å, Sb–Sn 4.6 per nm² at 3.04–3.06 Å", "structure": {"cell_A": [[6.41, 6.72, 0.0], [-6.41, 6.72, 0.0], [0.0, 0.0, 60.48]], "symbols": "O Sn Sn O O O O Sn Sn O O O O Sn Sn O O O O Sn Sn O O O O Sn Sn O O O O Sn Sn O O O O Sn Sn O O O O Sn Sn O O O O Sn Sn O O O O Sn Sn O O O O Sn Sn O O O O Sn Sn O O O O Sn Sn O O O O Sn Sn O O O O Sn Sn O O O O Sn Sn O O O O Sn Sn O O O O Sn Sn O O O O Sn Sn O O O O Sn Sn O O O O Sn Sn O O O O Sn Sn O O O O Sn Sn O O O O Sn Sn O O O Sb Sb Ba Ba Ba Ba Ba Ba Sb Sb Sb Sb Ba Ba Ba Ba Sb Sb Sb Sb Ba Ba Ba Ba Ba Ba Sb Sb Sb Sb Ba Ba Ba Ba Sb Sb Sb Sb Ba Ba Ba Ba Ba Ba Sb Sb Sb Sb Ba Ba Ba Ba Sb Sb", "substrate_atoms": 144, "positions_from_the_learned_potential_A": [[3.2, 6.72, 7.68], [-3.21, 10.08, 9.12], [4.81, 6.72, 8.85], [-1.6, 8.83, 8.86], [-1.6, 11.32, 8.85], [3.21, 6.72, 10.3], [-3.21, 10.08, 11.11], [-3.2, 6.72, 12.34], [-1.6, 10.08, 12.43], [4.81, 5.4, 12.39], [-1.6, 8.03, 12.39], [3.2, 3.36, 13.69], [-3.2, 6.72, 14.44], [3.2, 3.36, 15.74], [-1.6, 6.72, 15.74], [-1.6, 8.77, 15.74], [-1.6, 11.39, 15.74], [-3.2, 6.72, 17.05], [3.2, 3.36, 17.8], [-3.2, 6.72, 19.1], [-1.6, 10.08, 19.1], [4.81, 5.41, 19.1], [-1.6, 8.03, 19.1], [3.2, 3.36, 20.41], [-3.2, 6.72, 21.16], [-3.2, 10.08, 22.44], [-1.6, 6.71, 22.42], [-1.6, 8.77, 22.46], [-1.6, 11.39, 22.46], [-3.16, 6.71, 23.78], [-3.14, 10.08, 24.51], [-3.25, 6.67, 25.82], [-1.6, 10.08, 25.83], [4.81, 5.47, 26.1], [-1.6, 7.98, 26.1], [-3.16, 10.08, 27.24], [-0.0, 6.72, 7.68], [-0.0, 3.36, 9.12], [1.6, 6.72, 8.85], [1.6, 2.11, 8.86], [1.6, 4.6, 8.85], [0.0, 6.72, 10.3], [-0.0, 3.36, 11.11], [-0.0, 13.44, 12.34], [1.6, 3.36, 12.43], [1.6, 5.4, 12.39], [-4.81, 8.03, 12.39], [0.0, 3.36, 13.69], [0.0, 0.0, 14.44], [0.0, 3.36, 15.74], [-4.81, 6.72, 15.74], [1.6, 2.05, 15.74], [1.6, 4.67, 15.74], [0.0, 0.0, 17.05], [0.0, 3.36, 17.8], [0.0, 0.0, 19.1], [1.6, 3.36, 19.1], [1.6, 5.41, 19.1], [-4.81, 8.03, 19.1], [0.0, 3.36, 20.41], [0.0, 0.0, 21.16], [-0.0, 3.36, 22.44], [-4.81, 6.72, 22.48], [1.61, 2.06, 22.48], [1.61, 4.66, 22.48], [6.36, 6.73, 23.77], [-0.03, 3.36, 24.49], [0.05, 0.06, 25.81], [1.63, 3.36, 25.77], [1.64, 5.38, 25.56], [-4.77, 8.07, 25.55], [0.04, 3.36, 27.06], [6.41, 6.72, 7.68], [-0.0, 10.08, 9.12], [-4.81, 6.72, 8.85], [1.6, 8.83, 8.86], [1.6, 11.32, 8.85], [0.0, 13.44, 10.3], [-0.0, 10.08, 11.11], [-0.0, 6.72, 12.34], [1.6, 10.08, 12.43], [-4.81, 5.4, 12.39], [1.6, 8.03, 12.39], [-0.0, 10.08, 13.69], [0.0, 6.72, 14.44], [0.0, 10.08, 15.74], [1.6, 6.72, 15.74], [1.6, 8.77, 15.74], [1.6, 11.39, 15.74], [0.0, 6.72, 17.05], [0.0, 10.08, 17.8], [0.0, 6.72, 19.1], [1.6, 10.08, 19.1], [-4.81, 5.41, 19.1], [1.6, 8.03, 19.1], [0.0, 10.08, 20.41], [0.0, 6.72, 21.16], [-0.01, 10.08, 22.44], [1.6, 6.72, 22.48], [1.59, 8.78, 22.48], [1.59, 11.38, 22.48], [-0.05, 6.71, 23.77], [-0.07, 10.09, 24.52], [0.05, 6.67, 25.81], [1.57, 10.08, 25.77], [-4.85, 5.38, 25.55], [1.56, 8.07, 25.56], [-0.05, 10.08, 27.24], [-3.21, 6.72, 7.68], [3.2, 10.08, 9.12], [-1.6, 6.72, 8.85], [-1.6, 2.11, 8.86], [-1.6, 4.6, 8.85], [-3.2, 6.72, 10.3], [3.2, 10.08, 11.11], [3.2, 6.72, 12.34], [-1.6, 3.36, 12.43], [-1.6, 5.4, 12.39], [4.81, 8.03, 12.39], [-3.2, 3.36, 13.69], [3.2, 6.72, 14.44], [3.2, 10.08, 15.74], [4.81, 6.72, 15.74], [-1.6, 2.05, 15.74], [-1.6, 4.67, 15.74], [3.2, 6.72, 17.05], [3.2, 10.08, 17.8], [3.2, 6.72, 19.1], [-1.6, 3.36, 19.1], [-1.6, 5.41, 19.1], [4.81, 8.03, 19.1], [3.2, 10.08, 20.41], [3.2, 6.72, 21.16], [-3.2, 3.36, 22.44], [4.81, 6.72, 22.42], [-1.6, 2.06, 22.44], [-1.6, 4.66, 22.44], [3.25, 6.73, 23.78], [-3.18, 3.36, 24.49], [3.16, 6.78, 25.82], [-1.6, 3.36, 25.81], [-1.6, 5.43, 26.0], [4.81, 8.02, 26.0], [3.17, 10.08, 27.06], [-4.77, 6.71, 52.8], [1.64, 6.71, 52.79], [4.84, 5.87, 51.91], [2.44, 10.07, 51.93], [-1.56, 7.56, 51.91], [0.85, 3.35, 51.93], [-4.77, 6.7, 49.36], [1.64, 6.71, 49.34], [-0.11, 10.06, 49.45], [-3.01, 10.08, 49.45], [-1.56, 4.81, 49.46], [-1.56, 1.89, 49.46], [-1.54, 7.86, 46.84], [0.62, 3.29, 46.83], [4.83, 5.57, 46.85], [2.67, 10.12, 46.83], [-4.77, 6.71, 45.93], [1.64, 6.71, 45.89], [-1.56, 3.35, 44.08], [-1.56, 10.07, 44.12], [1.62, 8.93, 43.16], [5.88, 6.76, 43.17], [1.67, 4.5, 43.16], [-2.59, 6.66, 43.18], [-1.56, 3.34, 40.6], [-1.56, 10.07, 40.6], [3.1, 6.71, 40.6], [0.18, 6.71, 40.6], [-4.77, 8.18, 40.59], [-4.77, 5.24, 40.59], [1.67, 4.5, 38.03], [-2.59, 6.65, 38.02], [1.62, 8.93, 38.03], [5.87, 6.76, 38.02], [-1.56, 3.35, 37.11], [-1.56, 10.07, 37.08], [-4.77, 6.71, 35.26], [1.65, 6.71, 35.3], [4.82, 5.57, 34.35], [2.67, 10.12, 34.36], [-1.53, 7.86, 34.35], [0.62, 3.29, 34.36], [-4.77, 6.71, 31.83], [1.64, 6.71, 31.85], [-0.13, 10.06, 31.78], [-3.0, 10.08, 31.78], [-1.56, 4.82, 31.82], [-1.56, 1.88, 31.81], [-1.57, 8.19, 28.79], [0.81, 3.36, 29.32], [4.84, 5.25, 28.79], [2.49, 10.07, 29.35], [-4.78, 6.71, 28.46], [1.63, 6.72, 28.46]], "relaxed_positions_A": [[3.2, 6.72, 7.68], [-3.21, 10.08, 9.12], [4.81, 6.72, 8.85], [-1.6, 8.83, 8.86], [-1.6, 11.32, 8.85], [3.21, 6.72, 10.3], [-3.21, 10.08, 11.11], [-3.2, 6.72, 12.34], [-1.6, 10.08, 12.43], [4.81, 5.4, 12.39], [-1.6, 8.03, 12.39], [3.2, 3.36, 13.69], [-3.2, 6.72, 14.44], [3.2, 3.36, 15.74], [-1.6, 6.72, 15.74], [-1.6, 8.77, 15.74], [-1.6, 11.39, 15.74], [-3.2, 6.72, 17.05], [3.2, 3.36, 17.8], [-3.2, 6.72, 19.1], [-1.6, 10.08, 19.1], [4.81, 5.41, 19.1], [-1.6, 8.03, 19.1], [3.2, 3.36, 20.41], [-3.2, 6.72, 21.16], [-3.2, 10.08, 22.45], [-1.6, 6.72, 22.43], [-1.6, 8.77, 22.45], [-1.6, 11.39, 22.45], [-3.16, 6.71, 23.78], [-3.14, 10.08, 24.51], [-3.25, 6.67, 25.82], [-1.6, 10.08, 25.82], [4.81, 5.46, 26.08], [-1.6, 7.98, 26.08], [-3.15, 10.08, 27.23], [-0.0, 6.72, 7.68], [-0.0, 3.36, 9.12], [1.6, 6.72, 8.85], [1.6, 2.11, 8.86], [1.6, 4.6, 8.85], [0.0, 6.72, 10.3], [-0.0, 3.36, 11.11], [-0.0, 13.44, 12.34], [1.6, 3.36, 12.43], [1.6, 5.4, 12.39], [-4.81, 8.03, 12.39], [0.0, 3.36, 13.69], [0.0, 0.0, 14.44], [0.0, 3.36, 15.74], [-4.81, 6.72, 15.74], [1.6, 2.05, 15.74], [1.6, 4.67, 15.74], [0.0, 0.0, 17.05], [0.0, 3.36, 17.8], [0.0, 0.0, 19.1], [1.6, 3.36, 19.1], [1.6, 5.41, 19.1], [-4.81, 8.03, 19.1], [0.0, 3.36, 20.41], [0.0, 0.0, 21.16], [-0.0, 3.36, 22.45], [-4.81, 6.72, 22.49], [1.61, 2.05, 22.46], [1.61, 4.67, 22.46], [6.37, 6.73, 23.77], [-0.02, 3.36, 24.48], [0.05, 0.05, 25.82], [1.63, 3.36, 25.78], [1.64, 5.37, 25.56], [-4.77, 8.07, 25.56], [0.04, 3.36, 27.07], [6.41, 6.72, 7.68], [-0.0, 10.08, 9.12], [-4.81, 6.72, 8.85], [1.6, 8.83, 8.86], [1.6, 11.32, 8.85], [0.0, 13.44, 10.3], [-0.0, 10.08, 11.11], [-0.0, 6.72, 12.34], [1.6, 10.08, 12.43], [-4.81, 5.4, 12.39], [1.6, 8.03, 12.39], [0.0, 10.08, 13.69], [0.0, 6.72, 14.44], [0.0, 10.08, 15.74], [1.6, 6.72, 15.74], [1.6, 8.77, 15.74], [1.6, 11.39, 15.74], [0.0, 6.72, 17.05], [0.0, 10.08, 17.8], [0.0, 6.72, 19.1], [1.6, 10.08, 19.1], [-4.81, 5.41, 19.1], [1.6, 8.03, 19.1], [0.0, 10.08, 20.41], [0.0, 6.72, 21.16], [-0.01, 10.08, 22.45], [1.6, 6.72, 22.49], [1.6, 8.77, 22.46], [1.6, 11.39, 22.46], [-0.04, 6.71, 23.77], [-0.06, 10.08, 24.51], [0.05, 6.67, 25.82], [1.57, 10.08, 25.78], [-4.84, 5.37, 25.56], [1.57, 8.07, 25.56], [-0.05, 10.08, 27.23], [-3.21, 6.72, 7.68], [3.2, 10.08, 9.12], [-1.6, 6.72, 8.85], [-1.6, 2.11, 8.86], [-1.6, 4.6, 8.85], [-3.2, 6.72, 10.3], [3.2, 10.08, 11.11], [3.2, 6.72, 12.34], [-1.6, 3.36, 12.43], [-1.6, 5.4, 12.39], [4.81, 8.03, 12.39], [-3.2, 3.36, 13.69], [3.2, 6.72, 14.44], [3.2, 10.08, 15.74], [4.81, 6.72, 15.74], [-1.6, 2.05, 15.74], [-1.6, 4.67, 15.74], [3.2, 6.72, 17.05], [3.2, 10.08, 17.8], [3.2, 6.72, 19.1], [-1.6, 3.36, 19.1], [-1.6, 5.41, 19.1], [4.81, 8.03, 19.1], [3.2, 10.08, 20.41], [3.2, 6.72, 21.16], [-3.2, 3.36, 22.45], [4.81, 6.73, 22.43], [-1.6, 2.05, 22.43], [-1.6, 4.67, 22.43], [3.25, 6.73, 23.78], [-3.18, 3.36, 24.48], [3.16, 6.77, 25.82], [-1.6, 3.36, 25.82], [-1.6, 5.42, 25.97], [4.81, 8.02, 25.97], [3.17, 10.08, 27.07], [-4.78, 6.72, 52.81], [1.63, 6.72, 52.8], [4.83, 5.88, 51.92], [2.42, 10.07, 51.94], [-1.58, 7.56, 51.92], [0.83, 3.36, 51.95], [-4.78, 6.71, 49.38], [1.62, 6.72, 49.36], [-0.13, 10.07, 49.47], [-3.02, 10.09, 49.47], [-1.57, 4.81, 49.48], [-1.58, 1.9, 49.48], [-1.55, 7.86, 46.86], [0.6, 3.3, 46.85], [4.81, 5.57, 46.86], [2.65, 10.13, 46.85], [-4.78, 6.71, 45.94], [1.63, 6.71, 45.91], [-1.57, 3.36, 44.09], [-1.57, 10.08, 44.13], [1.6, 8.93, 43.18], [5.86, 6.77, 43.19], [1.66, 4.51, 43.18], [-2.6, 6.66, 43.19], [-1.57, 3.35, 40.61], [-1.58, 10.08, 40.61], [3.09, 6.72, 40.61], [0.17, 6.71, 40.61], [-4.78, 8.18, 40.61], [-4.78, 5.25, 40.61], [1.65, 4.5, 38.04], [-2.6, 6.66, 38.03], [1.61, 8.93, 38.05], [5.86, 6.77, 38.03], [-1.58, 3.35, 37.13], [-1.58, 10.07, 37.09], [-4.78, 6.72, 35.28], [1.63, 6.72, 35.31], [4.81, 5.57, 34.36], [2.66, 10.13, 34.37], [-1.55, 7.87, 34.36], [0.6, 3.3, 34.38], [-4.78, 6.72, 31.84], [1.63, 6.72, 31.86], [-0.14, 10.07, 31.8], [-3.01, 10.08, 31.8], [-1.57, 4.82, 31.82], [-1.57, 1.89, 31.82], [-1.58, 8.2, 28.79], [0.77, 3.36, 29.35], [4.82, 5.24, 28.79], [2.49, 10.08, 29.36], [-4.79, 6.72, 28.44], [1.62, 6.72, 28.45]], "largest_force_eV_per_A": 0.033}, "notes_on_the_results": {"warnings": ["In r²SCAN's narrower gaps the two crystals' bands overlap, so charge that passes between them may make the offsets too small."]}, "run_times": ["structure search with the learned potential PET-MAD and D3 (198 atoms): 574 s on 16 vCPUs (AMD EPYC).", "r²SCAN+rVV10 potentials and edges of a bulk crystal in our DFT code, 2 runs (6 to 18 atoms): 6 to 13 s each on 16 vCPUs (AMD EPYC, Intel Xeon).", "HSE06 band edges of a bulk crystal in our DFT code, 2 runs (6 to 18 atoms): 5 to 25 s each on 16 vCPUs (AMD EPYC).", "r²SCAN+rVV10 relaxation of a slab in our DFT code, 3 runs (54 to 198 atoms): 77 to 463 s each on 16 vCPUs (AMD EPYC, Intel Xeon).", "r²SCAN+rVV10 single point of a slab in our DFT code, 3 runs (54 to 198 atoms): 39 to 199 s each on 16 vCPUs (AMD EPYC, Intel Xeon)."]}